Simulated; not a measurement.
{"film": "amorphous In–Zn oxide (In:Zn = 5:1)", "defect": "an oxygen vacancy", "series": "Oxygen vacancies in amorphous In–Zn oxide (In:Zn = 5:1), from site to site", "method": "Plane-wave PAW DFT in our DFT code, at the one k-point (¼, ¼, ¼) and at the film's own fixed lattice. r²SCAN found the structures, with the middle of a smooth cutoff at 330 eV in the searches and then at 540 eV. HSE06, DD-PBE0 and HISS are single points at those structures, at 510 eV. DD-PBE0 has 1/ε∞ = 0.244 of exact exchange, by the film's calculated ε∞, and HISS is a double range-separated hybrid. An even number of electrons was relaxed without spin, and then tested for a lower magnetic state in r²SCAN, but in the hybrids only at saddles with a narrow gap. \"HSE06, relaxed\" is no single point, but has each structure converged again in HSE06. At each charge DFT relaxed starting structures about the site, and for a full shell that stayed there a learned potential proposed more. The lowest form at the site was taken, which needn't be the lowest in the cell. Where hops were searched, it then settled, step by step, into any lower minimum that it reaches with its electrons kept, either over less than 0.2 eV or, if that minimum is no hop away, by a way no higher than its lowest hop. Values are for the settled form unless they say otherwise. A vacancy lies at that O site of the perfect film which is left over when all O are matched to those by the least movement, so it can move while trapped electrons stay on some of the same metals. An ionised one often settles at another site, and its main level then includes that move. Annealing, which wasn't done, would let an ionised one find lower sites and the glass close up further about it, and so raise its levels. A hop moves an O or H by over 1.5 Å to another site, or changes what an H is bonded to. It keeps any trapped electrons at every minimum and saddle on its way, and in r²SCAN has a barrier back of at least 0.15 eV. Its barrier is r²SCAN's highest saddle over the start, with no zero-point energy or correction for images. Where it has several, those within 0.1 eV of that one were tested too, and some lower ones, as where its prefactor is large. Its rate adds the waiting time over any of them that lengthens the wait by a quarter or more in some method. An untested one may still be the slowest. A rate is along that one way, and counts no time in any minimum but the start. A hop's end may fall further. A single hop may be undone, so these aren't the activation energies of diffusion. Climbing-image nudged elastic bands (NEBs) ran towards the likeliest neighbouring minima. A saddle was sought at each hump, and any that converged was relaxed down both sides, until saddles, or NEBs with no hump, joined the two ends, or a few rounds had run. The lowest hops found are given, with each sort of end in turn. Rates are from harmonic transition-state theory with quantum modes and no thermal expansion, times Skodje and Truhlar's tunnelling factor for a parabolic barrier. A prefactor is one saddle's rate divided by exp(−barrier/kT), so it includes the zero-point energy, which the barrier leaves out. Every method's rate has r²SCAN's prefactor, in which any other mode within 15 cm⁻¹ of zero counts as 15. The modes are the whole cell's, at the lower cutoff. Structures and charges are r²SCAN's. In, Ga and Zn count as bonded to O within 2.65, 2.35 and 2.5 Å, and to H within 2.45, 2.2 and 2.25. A bond to O is broken or made if it passes that by 0.15 Å on both sides. Coordinates are in Å from the O, the vacant site, the H or the middle of two H.", "film's_making": "The film is modelled by 7 cubic, periodic and stoichiometric cells of 174 atoms, with no surface and no hydrogen of their own. A learned potential cooled each from a melt, at 30 K/ps from 1,900 to 700 K, at no pressure. Most compositions were cooled more slowly, but those like this one then tend to crystallise. 1 more of this film's cells was dropped for beginning to crystallise. r²SCAN relaxed the cells to zero pressure, though a cube keeps a shear stress of about 1 GPa, and aged them: it put a vacancy (neutral, and +2) or a proton at each O, or a hydride beside each metal atom, relaxed, undid that and relaxed again, and kept any form that was over 0.04 eV lower with no O–O or metal–metal bond. A wider search can still find lower ones. A sputtered or ALD film isn't made so, and its structure may differ.", "known_errors": "At 34 sites r²SCAN's search was repeated with twice the effort and another seed. Of their 50 lowest barriers, 37 stayed within 0.05 eV. The rest moved by a median of 24%, and three several-fold, mostly as the defect began in another form. At the full cutoff and with opposite finite differences, 12 hops' r²SCAN prefactors moved by 0.08 of a decade (root mean square; 20%), but the harmonic approximation itself wasn't tested. Converged again in cells eight times as large, in r²SCAN at the lower cutoff, 61 barriers moved by 0.10 eV (root mean square; 12% of their mean), and most where the defect rearranges the film widely. Nine more had saddles whose filled level lay over r²SCAN's conduction edge or within 0.3 eV of it, and at least four of those ionised. Even with their electrons kept at the defect, the nine fell by 25% on average (17% in HSE06 at those structures), and two by over 75%. At the same structures, 31 r²SCAN barriers differed in VASP by 0.05 eV (root mean square; 6%). Against the RPA at the same structures, 36 barriers of defects with H were on average 12% lower in r²SCAN, and 7 to 8% in HSE06 and DD-PBE0, while HISS's scattered by 12%. For 24 of bare vacancies, the root mean square difference was 5% in HSE06 and DD-PBE0, 10% in r²SCAN and 14% in HISS. ", "lab_check": "We found no measured barrier or rate that is known to be this defect's, so these values are unchecked. Models of films' anneals and transistors' drift that were built on like calculations have missed their tests against measurements.", "cell": {"atoms": "In60 Zn12 O102", "side_Å": 13.26, "film's_density_g/cm³": 6.63}, "site": "cell 7, site 167 (In3Zn), an O that was chosen at random, apart from its cell's others", "charges": [{"charge": "+2", "start": {"vacant_O_site_in_the_perfect_film": {"its_metals_(and_how_many_O_each_has)": "Zn at 2.05 Å (5 O), In at 2.18 Å (6 O), In at 2.19 Å (5 O), In at 2.23 Å (6 O)", "Bader_charge_e": -1.28, "electron's_potential_energy_over_the_mean_at_O_eV": 0.2}}, "search": "12 relaxations at neighbouring places, 22 NEBs and 35 saddles, after pooling with another search in this cell", "hops": [{"hop": "the vacancy moves", "saddles_on_the_way": 2, "film's_change": {"furthest_move": "O by 3.36 Å", "move_over_0.5_Å": "9 O and 1 In", "bonds_broken": "6 In–O and 3 Zn–O", "bonds_made": "6 In–O and 2 Zn–O"}, "saddle": {"its_unstable_mode_moves_most": "O", "moving_O's_metals": "In at 2.00 Å (5 O), In at 2.04 Å (6 O), In at 2.25 Å (6 O)", "atoms_within_3.5_Å_of_the_moving_O_xyz": "O 0.00 0.00 0.00; In -0.25 0.89 1.77; In -0.56 -1.68 -1.01; In 1.95 0.62 -0.93; O 0.84 2.33 0.04; O 1.21 -0.72 -2.27; O 0.58 -2.71 0.94; In -0.87 2.56 -1.19; O -2.60 -1.56 -0.02; O 3.05 -0.56 0.45; O -2.06 1.91 1.69; Zn 2.18 -1.89 1.60; O -2.70 1.48 -1.22; O -1.28 -0.67 2.99; Zn -3.30 0.51 0.30", "imaginary_wavenumber_cm⁻¹": 54}, "end": {"metals_about_the_emptied_site": "InZn2"}, "end_over_the_start_eV": {"r²SCAN": 0.37, "HSE06": 0.45, "DD-PBE0": 0.44, "HISS": 0.49, "HSE06, relaxed": 0.46}, "barrier_eV": {"r²SCAN": 0.55, "HSE06": 0.6, "DD-PBE0": 0.59, "HISS": 0.61, "HSE06, relaxed": 0.59}, "barrier's_range_across_methods": {"eV": 0.06, "percent_of_their_mean": 10}, "zero-point_change_eV": -0.01, "rates": {"100 °C": {"prefactor_THz": 4.8, "log10_of_the_rate_per_second": {"r²SCAN": 5.2, "HSE06": 4.6, "DD-PBE0": 4.7, "HISS": 4.5, "HSE06, relaxed": 4.7}, "range_in_decades": 0.8}, "250 °C": {"prefactor_THz": 4.9, "log10_of_the_rate_per_second": {"r²SCAN": 7.4, "HSE06": 6.9, "DD-PBE0": 7.0, "HISS": 6.8, "HSE06, relaxed": 7.0}, "range_in_decades": 0.5}, "400 °C": {"prefactor_THz": 4.9, "log10_of_the_rate_per_second": {"r²SCAN": 8.6, "HSE06": 8.2, "DD-PBE0": 8.3, "HISS": 8.1, "HSE06, relaxed": 8.3}, "range_in_decades": 0.4}}}, {"hop": "the vacancy moves", "saddles_on_the_way": 2, "film's_change": {"furthest_move": "O by 2.78 Å", "move_over_0.5_Å": "6 O, 1 Zn and 1 In", "bonds_broken": "4 In–O and 2 Zn–O", "bonds_made": "3 In–O and 2 Zn–O"}, "saddle": {"its_unstable_mode_moves_most": "O", "moving_O's_metals": "In at 2.02 Å (5 O), In at 2.10 Å (5 O)", "atoms_within_3.5_Å_of_the_moving_O_xyz": "O 0.00 0.00 0.00; In 0.05 1.76 0.98; In -1.90 -0.52 -0.73; In 0.22 -2.56 1.02; O 2.04 -1.87 0.29; O -2.64 1.01 0.56; O -1.28 -2.59 -0.54; O 1.79 1.13 2.13; O -1.67 0.37 -2.57; O 1.48 2.85 -0.42; In 3.04 -0.32 1.08; O -1.59 -2.06 2.05; In 2.23 1.58 -1.92; O -0.94 1.16 3.00; Zn -2.52 -0.05 2.21", "imaginary_wavenumber_cm⁻¹": 94}, "end": {"metals_about_the_emptied_site": "In2Zn"}, "end_over_the_start_eV": {"r²SCAN": 0.58, "HSE06": 0.64, "DD-PBE0": 0.64, "HISS": 0.77, "HSE06, relaxed": 0.64}, "barrier_eV": {"r²SCAN": 0.78, "HSE06": 0.88, "DD-PBE0": 0.87, "HISS": 1.05, "HSE06, relaxed": 0.88}, "barrier's_range_across_methods": {"eV": 0.27, "percent_of_their_mean": 30}, "zero-point_change_eV": -0.06, "rates": {"100 °C": {"prefactor_THz": 27.0, "log10_of_the_rate_per_second": {"r²SCAN": 2.9, "HSE06": 1.6, "DD-PBE0": 1.6, "HISS": -0.7, "HSE06, relaxed": 1.5}, "range_in_decades": 3.6}, "250 °C": {"prefactor_THz": 22.0, "log10_of_the_rate_per_second": {"r²SCAN": 5.8, "HSE06": 4.9, "DD-PBE0": 4.9, "HISS": 3.3, "HSE06, relaxed": 4.8}, "range_in_decades": 2.6}, "400 °C": {"prefactor_THz": 20.0, "log10_of_the_rate_per_second": {"r²SCAN": 7.5, "HSE06": 6.7, "DD-PBE0": 6.8, "HISS": 5.5, "HSE06, relaxed": 6.7}, "range_in_decades": 2.0}}}, {"hop": "the vacancy moves", "saddles_on_the_way": 2, "film's_change": {"furthest_move": "O by 2.04 Å", "move_over_0.5_Å": "6 O, 1 Zn and 1 In", "bonds_broken": "5 In–O and 2 Zn–O", "bonds_made": "4 In–O and 1 Zn–O"}, "saddle": {"its_unstable_mode_moves_most": "O", "moving_O's_metals": "In at 1.99 Å (5 O), In at 2.01 Å (5 O)", "atoms_within_3.5_Å_of_the_moving_O_xyz": "O 0.00 0.00 0.00; In 1.77 0.76 0.48; In -1.09 -1.62 0.47; O 0.47 2.41 1.44; O -1.15 2.09 -1.77; O -2.33 -1.32 -1.31; O 0.17 -3.07 -0.49; In -0.96 3.04 0.03; O 2.43 1.65 -1.38; O 0.03 -2.46 2.18; In 1.60 -2.24 -1.92; O 3.01 -0.60 1.46; In -0.51 1.25 3.14; O -2.95 -1.14 1.36; O 1.25 0.25 3.25", "imaginary_wavenumber_cm⁻¹": 125}, "end": {"metals_about_the_emptied_site": "In3"}, "end_over_the_start_eV": {"r²SCAN": -0.01, "HSE06": 0.25, "DD-PBE0": 0.23, "HISS": 0.56, "HSE06, relaxed": 0.26}, "barrier_eV": {"r²SCAN": 0.98, "HSE06": 1.08, "DD-PBE0": 1.07, "HISS": 1.24, "HSE06, relaxed": 1.08}, "barrier's_range_across_methods": {"eV": 0.26, "percent_of_their_mean": 24}, "zero-point_change_eV": -0.08, "rates": {"100 °C": {"prefactor_THz": 180.0, "log10_of_the_rate_per_second": {"r²SCAN": 1.0, "HSE06": -0.3, "DD-PBE0": -0.2, "HISS": -2.5, "HSE06, relaxed": -0.3}, "range_in_decades": 3.5}, "250 °C": {"prefactor_THz": 140.0, "log10_of_the_rate_per_second": {"r²SCAN": 4.7, "HSE06": 3.8, "DD-PBE0": 3.8, "HISS": 2.2, "HSE06, relaxed": 3.8}, "range_in_decades": 2.5}, "400 °C": {"prefactor_THz": 130.0, "log10_of_the_rate_per_second": {"r²SCAN": 6.8, "HSE06": 6.0, "DD-PBE0": 6.1, "HISS": 4.8, "HSE06, relaxed": 6.0}, "range_in_decades": 2.0}}}], "notes": ["1 of the lowest hops didn't hold at the full cutoff."]}], "note_on_the_runs": "A run of rough relaxations has up to four, with the time of all and the steps of the longest.", "run_times": ["rough r²SCAN relaxations of a search, in our DFT code, 3 runs (173 atoms): 373 to 597 s each on 8 vCPUs (AMD EPYC).", "rough r²SCAN bands, with their saddles and descents, in our DFT code, 22 runs (173 atoms): 161 to 1,042 s each on 8 vCPUs (AMD EPYC, AMD EPYC 9755, Intel Xeon).", "a rough r²SCAN saddle and its descents, in our DFT code, 16 runs (173 atoms): 317 to 922 s each on 4 vCPUs (AMD EPYC 9755, Intel Xeon).", "r²SCAN saddle search and single point, in our DFT code, 4 runs (173 atoms): 225 to 982 s each on 8 vCPUs (AMD EPYC, AMD EPYC 9755, Intel Xeon).", "single points in HSE06, DD-PBE0, HISS, with the search for lower states, in our DFT code, 4 runs (173 atoms): 39 to 43 s each on one H100.", "HSE06 saddle search and single point, in our DFT code, 2 runs (173 atoms): 36 to 52 s each on one H100.", "r²SCAN relaxation and single point, in our DFT code, 4 runs (173 atoms): 203 to 289 s each on 8 vCPUs (AMD EPYC, AMD EPYC 9755).", "HSE06 relaxation and single point, in our DFT code, 2 runs (173 atoms): 22 to 27 s each on one H100.", "the whole cell's rough r²SCAN force constants, by finite differences, in our DFT code, 3 runs (173 atoms): 181 to 192 s each on one H200.", "the whole cell's rough r²SCAN force constants, by finite differences, in our DFT code, 5 runs (173 atoms): 190 to 208 s each on one H100.", "single points in HSE06, DD-PBE0, HISS, with the search for lower states, in our DFT code, 4 runs (173 atoms): 38 to 55 s each on one H200.", "HSE06 saddle search and single point, in our DFT code, 2 runs (173 atoms): 27 to 34 s each on one H200.", "HSE06 relaxation and single point, in our DFT code, 2 runs (173 atoms): 20 s each on one H200.", "single points in r²SCAN, HSE06, DD-PBE0, HISS, with the search for lower states, in our DFT code, 4 runs (173 atoms): 41 to 57 s each on one H100."]}